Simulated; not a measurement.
{"formula": "Ba3Al4O9", "space_group": "P-1", "property": "Bader charges", "method": {"name": "r²SCAN, with Bader's analysis of the density", "program": "our DFT code", "known_error": "In our tests on over 100 crystals, our DFT code's and VASP's mean charges of an element differed by 0.01 e in the median, and by about 0.3 e at most, in perchlorates, where our DFT code's match a calculation with all the electrons."}, "notes": ["Sites are numbered by element in the order of the structure's list, and are given only where an element's atoms differ by 0.05 e or more.", "A Bader charge is not an oxidation state: in a salt it's usually smaller, and in an alloy it also counts how the atoms share the space.", "Our own script averages the atoms' charges, and gives any maximum of the density on a bond between two like atoms of a non-metal or metalloid to those atoms.", "The remaining notes are on the crystal's structure and ground state.", "The gap in r²SCAN is typically 20 to 30% too narrow, by our tests."], "structure": {"cell": {"a": 6.935, "b": 8.155, "c": 9.764, "alpha": 85.04, "beta": 73.59, "gamma": 73.71}, "sites": [["Ba", "2i", 0.0485, 0.0546, 0.1945], ["Ba", "2i", 0.1763, 0.5607, 0.1523], ["Ba", "2i", 0.3034, 0.2175, 0.4626], ["Al", "2i", 0.2607, 0.722, 0.4331], ["Al", "2i", 0.3338, 0.558, 0.7323], ["Al", "2i", 0.4141, 0.1847, 0.8057], ["Al", "2i", 0.4339, 0.8224, 0.9112], ["O", "2i", 0.0386, 0.7903, 0.3712], ["O", "2i", 0.2044, 0.6994, 0.6197], ["O", "2i", 0.2318, 0.3819, 0.7914], ["O", "2i", 0.281, 0.0291, 0.8794], ["O", "2i", 0.2954, 0.6812, 0.8825], ["O", "2i", 0.31, 0.2308, 0.1939], ["O", "2i", 0.3984, 0.5184, 0.3546], ["O", "2i", 0.416, 0.7984, 0.0948], ["O", "2i", 0.4235, 0.8656, 0.3731]], "relaxed_in": "r²SCAN", "starting_structure": "a guess, made by putting other elements into another crystal's structure, and relaxing or resizing it with learned potentials"}, "values": {"mean_charges_e": {"Ba": 1.6, "Al": 2.55, "O": -1.67}, "charges_of_unlike_sites_e": {"O1": -1.59, "O2": -1.7, "O3": -1.69, "O4": -1.7, "O5": -1.69, "O6": -1.6, "O7": -1.68, "O8": -1.69, "O9": -1.69}, "mean_basin_volumes_Å3": {"Ba": 26.2, "Al": 3.5, "O": 17.9}}, "ground_state": {"method": "r²SCAN", "program": "our DFT code", "energy_above_hull_meV_per_atom": 0, "magnetic_order": "none"}, "run_times": {"this_property": ["Our DFT code, r²SCAN single point with Bader charges (32 atoms, 90 k-points): 23 s on 16 vCPUs (AMD EPYC)."]}}